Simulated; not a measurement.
{"property": "energy of slip along a plane", "host": "CdSe", "host_structure": "zinc-blende", "slip": "slip by 1/2[1 1 0] on (0 0 1)", "series": ["The slip by 1/2[1 1 0] on (0 0 1) in zinc-blende crystals", "Slip in zinc-blende CdSe"], "definition": "It's the generalised stacking-fault energy: the excess over the perfect crystal, for each unit of area, as the crystal above a plane slips on that below. Its highest value is the unstable fault energy, and isn't a dislocation's Peierls barrier. On the straight path the atoms and the cell relax only along the normal. Its second half mirrors its first. On the free path they also relax sideways, at right angles to the vector. No atom relaxes along the vector, and the plane keeps its smallest cell, so a lower route may exist. Where the plane has unlike gaps between its layers of atoms, the curve is for one of them, which the structure shows.", "method": "r²SCAN, with plane waves and PAW, in a leaning periodic cell of 14 atoms with no vacuum, and one slip plane in its 21 Å. The learned potential PET-MAD mapped 165 shifts, up to 1.5 Å to either side of the straight path. Its lowest route gave the free path's starts. The plane waves faded out smoothly about a cutoff of 450 eV, with Gaussian smearing of 0.05 eV, and energies are taken to zero width. It was relaxed on 6×6×1 k-points, and its energy is on 11×11×1 (generalised). The DFT code's search for lower electronic states ran on each final structure, and included magnetic ones. HSE06, PBEsol and LDA repeated the highest points as single points on r²SCAN's structures, at 300, 300 and 300 eV. The structures were scaled by 0.992 for PBEsol and 0.980 for LDA, which brings the pure host to that functional's own volume. HSE06 took the coarser mesh, and its energies add r²SCAN's change from that to the finer one. There is no spin–orbit coupling, and no vibration or temperature. Neighbours are listed out to 3.24 Å, or to 1.22 times the nearest one's distance if that is more.", "known_errors": "The energy of slip hasn't been checked against measurements. Cells half as long again moved six curves' tops by 0.3% on average. A search on a wider grid, with about four times the points, found no lower unbroken path for any of 20 curves drawn at random.", "geometry_r2SCAN": {"vector_in_the_printed_cells_ang": [0.0, 4.337, 0.0], "its_length_ang": 4.337, "gap_between_the_atomic_planes_ang": 1.533}, "straight_path": {"highest_energy_mJ_per_m2": {"r2SCAN": 1103, "HSE06": 1166, "PBEsol": 1046, "LDA": 1097}, "agreement": "The methods agree on the sign. They span 120, or 11% of their mean size.", "its_share_of_the_vector": 0.5, "steepest_slope_r2SCAN_GPa": 9.09, "curve_r2SCAN": {"share_of_the_vector": [0.062, 0.125, 0.188, 0.25, 0.312, 0.375, 0.438, 0.5], "energy_mJ_per_m2": [19.8, 82.4, 192, 355, 571, 814, 1020, 1103], "restoring_stress_GPa": [1.5, 3.14, 4.99, 7.04, 8.75, 8.81, 5.8, 0.0], "expansion_along_the_normal_ang": [-0.01, -0.03, -0.06, -0.08, -0.08, -0.06, -0.01, 0.01], "gap_on_the_mesh_eV": [1.53, 1.5, 1.45, 1.36, 1.17, 0.95, 0.71, 0.58], "shortest_distance_across_the_plane_ang": ["Se–Cd 2.66", "Se–Cd 2.68", "Se–Cd 2.71", "Se–Cd 2.77", "Se–Cd 2.86", "Se–Cd 2.99", "Se–Cd 3.16", "Se–Cd 3.34"]}, "at_the_highest_point_r2SCAN": {"on_the_coarser_mesh_mJ_per_m2": 1102, "nearest_inequivalent_atoms": [{"element": "Se", "height_ang": -3.83, "neighbours_ang": "2 Cd at 2.651, 2 Cd at 2.657", "bader_charge_e": -0.81}, {"element": "Cd", "height_ang": -2.29, "neighbours_ang": "2 Se at 2.657, 2 Se at 2.718", "bader_charge_e": 0.78}, {"element": "Se", "height_ang": -0.66, "neighbours_ang": "2 Cd at 2.718", "bader_charge_e": -0.9}, {"element": "Cd", "height_ang": 0.66, "neighbours_ang": "2 Se at 2.728", "bader_charge_e": 0.88}, {"element": "Se", "height_ang": 2.31, "neighbours_ang": "2 Cd at 2.662, 2 Cd at 2.728", "bader_charge_e": -0.76}, {"element": "Cd", "height_ang": 3.86, "neighbours_ang": "2 Se at 2.655, 2 Se at 2.662", "bader_charge_e": 0.8}], "cell_ang": [[4.337, 0.0, 0.0], [0.0, 4.337, 0.0], [-2.168, 0.0, 21.48]], "atoms_ang": ["Cd 2.168 2.168 0.763", "Se 2.168 0.000 2.293", "Cd 0.000 0.000 3.831", "Se 0.000 2.168 5.357", "Cd 2.168 2.168 6.893", "Se 2.168 0.000 8.532", "Cd 0.000 2.168 9.843", "Se 0.000 0.000 11.498", "Cd 2.168 0.000 13.043", "Se 2.168 2.168 14.576", "Cd 0.000 2.168 16.110", "Se 0.000 0.000 17.641", "Cd 2.168 0.000 19.177", "Se 2.168 2.168 20.707"]}}, "free_path": {"highest_energy_mJ_per_m2": {"r2SCAN": 1032, "HSE06": 1082, "PBEsol": 992, "LDA": 1053}, "agreement": "The methods agree on the sign. They span 90, or 9% of their mean size.", "its_share_of_the_vector": 0.5, "curve_r2SCAN": {"share_of_the_vector": [0.062, 0.125, 0.188, 0.25, 0.312, 0.375, 0.438, 0.5, 0.562, 0.625, 0.688, 0.75, 0.812, 0.875, 0.938], "energy_mJ_per_m2": [19.6, 82.2, 192, 355, 571, 814, 982, 1032, 982, 814, 571, 355, 192, 82.2, 19.6], "restoring_stress_GPa": [1.51, 3.14, 4.99, 7.04, 8.75, 8.8, 3.71, 0.0, -3.71, -8.8, -8.75, -7.04, -4.99, -3.14, -1.51], "expansion_along_the_normal_ang": [-0.01, -0.03, -0.06, -0.08, -0.08, -0.06, 0.11, 0.16, 0.11, -0.06, -0.08, -0.08, -0.06, -0.03, -0.01], "move_to_the_side_ang": [0.0, 0.0, 0.0, 0.0, -0.01, -0.01, -0.43, -0.52, -0.43, -0.01, -0.01, 0.0, 0.0, 0.0, 0.0], "gap_on_the_mesh_eV": [1.67, 1.6, 1.51, 1.36, 1.16, 0.93, 0.82, 0.74, 0.82, 0.93, 1.16, 1.36, 1.51, 1.6, 1.67], "shortest_distance_across_the_plane_ang": ["Se–Cd 2.66", "Se–Cd 2.68", "Se–Cd 2.71", "Se–Cd 2.77", "Se–Cd 2.85", "Se–Cd 2.97", "Se–Cd 2.80", "Se–Cd 2.94", "Se–Cd 2.80", "Se–Cd 2.97", "Se–Cd 2.85", "Se–Cd 2.77", "Se–Cd 2.71", "Se–Cd 2.68", "Se–Cd 2.66"]}, "at_the_highest_point_r2SCAN": {"on_the_coarser_mesh_mJ_per_m2": 1032, "nearest_inequivalent_atoms": [{"element": "Se", "height_ang": -3.92, "neighbours_ang": "1 Cd at 2.646, 3 Cd at 2.655", "bader_charge_e": -0.8}, {"element": "Cd", "height_ang": -2.4, "neighbours_ang": "1 Se at 2.646, 1 Se at 2.658, 2 Se at 2.733", "bader_charge_e": 0.8}, {"element": "Se", "height_ang": -0.75, "neighbours_ang": "2 Cd at 2.733, 2 Cd at 2.943", "bader_charge_e": -0.87}, {"element": "Cd", "height_ang": 0.75, "neighbours_ang": "2 Se at 2.751, 2 Se at 2.943, 1 Cd at 3.326", "bader_charge_e": 0.86}, {"element": "Se", "height_ang": 2.34, "neighbours_ang": "1 Cd at 2.666, 1 Cd at 2.679, 2 Cd at 2.751", "bader_charge_e": -0.78}, {"element": "Cd", "height_ang": 3.91, "neighbours_ang": "2 Se at 2.655, 1 Se at 2.666, 1 Se at 2.679", "bader_charge_e": 0.8}], "cell_ang": [[4.337, 0.0, 0.0], [0.0, 4.337, 0.0], [-1.644, 0.0, 21.623]], "atoms_ang": ["Cd 1.818 2.168 0.675", "Se 1.817 0.000 2.208", "Cd -0.351 0.000 3.743", "Se -0.359 2.168 5.272", "Cd 1.802 2.168 6.799", "Se 2.029 0.000 8.447", "Cd 0.720 2.168 9.944", "Se 0.150 0.000 11.538", "Cd 2.311 0.000 13.101", "Se 2.344 2.168 14.633", "Cd 0.176 2.168 16.165", "Se 0.172 0.000 17.698", "Cd 2.340 0.000 19.232", "Se 2.342 2.168 20.765"]}}, "perfect_crystal_r2SCAN": {"space_group": "F-43m (216)", "unstrained_cell_to_which_the_indices_refer": {"a_ang": 6.133, "b_ang": 6.133, "c_ang": 6.133, "alpha": 90.0, "beta": 90.0, "gamma": 90.0}, "bulk_modulus_at_fixed_shape_and_sites_GPa": 52, "unstrained_gap_eV": 1.05, "atoms": [{"element": "Cd", "neighbours_ang": "4 Se at 2.656", "bader_charge_e": 0.82}, {"element": "Se", "neighbours_ang": "4 Cd at 2.656", "bader_charge_e": -0.82}]}, "run_times": ["r²SCAN relaxation of the perfect crystal, in the DFT code (2 atoms): 11 s on 8 vCPUs (AMD EPYC).", "a search of paths of slip on the learned potential PET-MAD (8 atoms): 27 s on 16 vCPUs (AMD EPYC).", "r²SCAN single points of the perfect crystal, in the DFT code (14 atoms): 116 s on 8 vCPUs (Intel Xeon).", "r²SCAN relaxations and single points along a slip, in the DFT code, 3 runs (14 atoms): 120 to 1,942 s each on 16 vCPUs (AMD EPYC 9755, Intel Xeon).", "HSE06 single points on r²SCAN's structures, in the DFT code (14 atoms): 198 s on 16 vCPUs (AMD EPYC).", "PBEsol search for the perfect crystal's volume, in the DFT code (2 atoms): 5 s on 8 vCPUs (AMD EPYC).", "PBEsol single points on r²SCAN's structures, in the DFT code (14 atoms): 50 s on 16 vCPUs (AMD EPYC).", "LDA search for the perfect crystal's volume, in the DFT code (2 atoms): 4 s on 8 vCPUs (AMD EPYC).", "LDA single points on r²SCAN's structures, in the DFT code (14 atoms): 101 s on 16 vCPUs (Intel Xeon)."]}